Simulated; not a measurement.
{"reaction": "GeH4 + OH → GeH3 + H2O", "what": "Abstraction in the gas: OH takes H from Ge.", "about": "One reaction of two uncharged molecules in the gas. The first is a precursor for atomic layer or chemical vapour deposition, a fragment of one or the product of its earlier exchanges, and the other a co-reactant, etchant, by-product or radical that it may meet. Such reactions run where doses overlap, and are only analogues of those on a surface. The reaction was listed by rule, so the same pair may react faster in another way, and its molecules may never have been made. Each is taken as a monomer, though some, such as BH3 and many of Al's, dimerise. Formulas show which atoms are joined, and no multiple bonds.", "method": {"program": "PySCF 2.15.1, in Gaussian basis sets with density fitting. Elements beyond Kr have scalar-relativistic core potentials, and lighter ones no relativity.", "search": "The learned potential OrbMol-v2 searched each molecule's shapes, conformers and spins. It sought the path from random guesses with the bonds half made, and by drawing the free molecules together, and followed each saddle down on both sides. Isomers of one complex are taken to interconvert freely.", "structures": "The lowest few forms of each molecule and the lowest path's saddles were relaxed in ωB97X-D3(BJ), in def2-TZVP with def2-SVP on C and H. So were that path's intermediates, and the reactants' complex and the deepest one where the potential binds them by over 34 kJ/mol, in one whole spin. That functional also gave the harmonic vibrations (by finite differences), the dipoles, the Mayer bond orders and the Hirshfeld charges, whose free atoms are spherical, spin-restricted Hartree–Fock ones.", "energies": "Single points on those structures in def2-TZVPD, with no counterpoise correction. ωB97M-V is the main method, and each molecule has the spin that is lowest in it. Open shells are unrestricted, and so is a singlet saddle, pair's complex or molecule with a partly filled d shell, where ωB97X-D3(BJ) finds that lower. Those states were tested for stability only in that functional, from which the others start. The d⁰ molecules of Cr, Ru and Os were tested too, unless a doubt says otherwise, but are taken as open shells only where all four functionals prefer that by 8 kJ/mol or more, since exact exchange favours it. Other singlet molecules are restricted and untested. r²SCAN has no exact exchange, and usually puts barriers too low. Spin–orbit coupling is left out, but for the levels of free O, OH and halogen atoms, which are from separate first-order PBE0 runs in our DFT code.", "CCSD(T)": "On restricted Hartree–Fock orbitals with a frozen core, in def2-TZVPP, plus MP2's change on going to def2-QZVPP. It isn't extrapolated to a complete basis. Transition metals' outer s and p shells, and the d shells of Ga to Br and In to I, are correlated in these valence bases with no counterpoise correction, which overbinds their saddles and complexes (by up to 26 kJ/mol, or 39%, in a few tests in MP2).", "thermal_terms": "Ideal gases at 1 bar, of rigid rotors with unscaled harmonic vibrations, each in one conformer. The entropy of modes under about 100 cm⁻¹ is damped by Grimme's formula. All the methods share these terms.", "rates": "Transition-state theory from the free reactants over each saddle, with Eckart's tunnelling. That is in series with their meeting, as hard spheres 5 Å across, and with the products' parting, by detailed balance with such a meeting (or for a single product, with its falling apart at kT/h). They're forward rates, in the limit of high pressure, with any complex in a steady state. An error of 10 kJ/mol changes one eightfold at 300 °C. The shared entropies' error can be tenfold too, and isn't in the spread."}, "known_errors": ["Against measurements on small molecules, ωB97M-V missed three of our five marks. Its reaction enthalpies are off by 7 kJ/mol on average (8%) in 27 cases with no transition metal, which passed, and by 20 (24%) in 14 with one, which missed. Its 16 rates of abstraction are off threefold on average, which passed. Its 12 other rates are off twentyfold, and their changes between like cases by 106%, which missed. The worst are its only two of transition metals: Ti(NMe2)4 with NH3 is ten million times too slow, for no known reason, and Fe(CO)4 with H2, which changes spin, 20,000 times too fast. Its 20 activation energies are off by 7 kJ/mol (42%), which missed. In that order CCSD(T), which lacks that Ti case, is off by 6%, 16%, elevenfold, eightfold and 21%. Four more cases have no calculated rate. Nearly all the rates are of silanes and germanes, and none is of Mo, W, Ru, Rh or Ir, nor of an exchange between centres, a silylation, an addition to an oxo or a transfer of O.", "In 47 random cases with a rate, most of them small, a separate search from other random starts gave one over ten times higher in 1 (2%), by 300,000 times, and over ten times lower in 2.", "DFT refines only the potential's lowest saddle for a stage, unless that fails. "], "molecules": {"GeH4": {"spin": "singlet", "reacting_bonds": ["Ge–H 1.53 Å, order 0.96"], "charges_e": ["Ge +0.24"], "dipole_D": 0.0, "symmetry_number": 12}, "OH": {"spin": "doublet", "dipole_D": 1.75, "symmetry_number": 1}, "GeH3": {"spin": "doublet", "dipole_D": 0.02, "symmetry_number": 3}, "H2O": {"spin": "singlet", "reacting_bonds": ["O–H 0.96 Å, order 1.00"], "dipole_D": 2.05, "symmetry_number": 2}}, "reaction_enthalpy_at_298_K_kJ_mol": {"ωB97M-V": -134.9, "PW6B95-D3(BJ)": -131.5, "PBE0-D3(BJ)": -133.4, "r²SCAN-D4": -131.8, "CCSD(T)": -134.3, "range": "3.4 kJ/mol, 3% of their mean size", "signs": "agree"}, "of_which_zero_point_kJ_mol": 8.1, "reaction_entropy_at_298_K_J_mol_K": 17.7, "ωB97M-V_reaction_free_energy_at_1_bar_kJ_mol": {"100 °C": -141.5, "200 °C": -143.3, "300 °C": -144.9, "400 °C": -146.5}, "paths": [{"whole_spin": "doublet", "tries": 76, "path": "The lowest found. A lower one may exist.", "stages": [{"no_barrier": "On the potential the free reactants can fall together into the products' complex with no barrier. ωB97X-D3(BJ) single points at 18 places on that approach, from +0 to -128 kJ/mol over those molecules in their lowest spins, show none over 4 kJ/mol, though one between two of them wouldn't show, and that functional and basis tend to bind more than ωB97M-V does."}]}], "rates": {"no_saddle": "The methods enter only by the reaction's free energy, so their agreement says nothing of the rate's error.", "°C": [100, 200, 300, 400], "log10_rate_constant_cm3_per_molecule_and_s": {"hard spheres": [-9.2, -9.2, -9.1, -9.1]}, "ωB97M-V_log10_chance_per_collision": [0.0, 0.0, 0.0, 0.0], "ωB97M-V_limited_at_300_°C_by": "the reactants' meeting, so this is only a ceiling, and the need to line up can make the real rate far lower"}, "run_times": ["search over shapes, conformers and spins, with the learned potential OrbMol-v2, 4 runs (2 to 5 atoms): 9 to 13 s each on 4 vCPUs (Intel Xeon).", "ωB97X-D3(BJ) relaxations and vibrations, and single points in four functionals, in PySCF, 4 runs (2 to 5 atoms): 7 to 32 s each on 4 vCPUs (AMD EPYC).", "search for a reaction's path, with the learned potential OrbMol-v2 (7 atoms): 133 s on 16 vCPUs (AMD EPYC).", "ωB97X-D3(BJ) single points along a path, in PySCF (7 atoms): 230 s on 4 vCPUs (AMD EPYC).", "CCSD(T) in a triple-zeta basis, and MP2 in that and a quadruple-zeta one, in PySCF, 4 runs (2 to 5 atoms): 5 to 65 s each on 4 vCPUs (AMD EPYC)."]}